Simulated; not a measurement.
{"material": "F-43m BP(100) on Ibam Ba₂ZnBi₂(010)", "family": "junctions of semiconductors and insulators", "design": {"substrate": "Ba2ZnBi2", "film": "BP", "fit": 1}, "method": "One abrupt interface between two stoichiometric slabs in vacuum, at 0 K, with the film strained to the substrate. Indices are on the axes of each space group's standard setting. Each crystal was relaxed beforehand in r²SCAN+rVV10 in VASP. The learned potential PET-MAD ranked its faces and endings, and with D3 chose the arrangement, and but for magnetic metals and some other magnets set the film's thinning and inner displacements and each slab's far face, which DFT holds as they are. r²SCAN+rVV10 in our DFT code (PAW, 480 eV, dipole correction) relaxed up to 6 Å on each side of the interface, and the same atoms of each slab alone, for up to three pairs of endings. The values are those of the pair with the highest work of separation less the cost of its two cuts, which is the potential's less what the bare slabs gain in DFT. Band edges are those of the unstrained bulk crystals in HSE06, plus any spin–orbit shift from r²SCAN in VASP, lined up by the atoms' potentials in each slab's middle, and followed to the interface along any field there.", "check_against_measurements": {"summary": "The valence offsets were compared with published measurements on 103 pairs, whatever face was measured, and the conduction offsets on 40, many of them derived from measured gaps. They were 0.91 and 0.93 eV off (root mean square). Half of the valence offsets were within 0.38 eV, but 19 missed by over 1 eV, and the worst by 3.9 eV. Sorted afterwards, those with a face that is said to be made neutral by a partly filled plane, or with a warning of a field, did no better than predicting no change, and those with a gap of over 6 eV were about 1.2 eV off. The work and the dipole are unchecked. About a fifth of the library was added after this comparison: most of its magnets, ordered alloys and semimetals, every crystal of over 24 atoms, and those with Pr, Nd or a noble gas.", "properties": {"valence offset": {"bar": "missed, with a mean error in a change of 0.92 eV, against a bar of 0.35 and 1.76 for predicting no change", "least_change_taken_as_resolved": "0.95 eV"}, "conduction offset": {"bar": "missed, with a mean error in a change of 0.70 eV, against a bar of 0.35 and 1.42 for predicting no change", "least_change_taken_as_resolved": "0.95 eV"}}}, "known_limit": "Our DFT code often warns that a k-mesh, which is shifted off Γ, lacks the crystal's symmetry. For 107 bulk crystals with that warning, the HSE06 gaps were within 0.1 eV of VASP's. Its effect on the slabs is untested.", "warnings": ["Spin–orbit coupling may close or invert Ba₂ZnBi₂'s gap, which these edges don't allow for, so they may be out by a few tenths of an eV.", "Nothing tests how far the two crystals would react in time, or whether this interface could be grown. Other faces, endings or oxygen contents can give very different values."], "caution": "Some of these results are doubtful; see the notes after them.", "substrate": {"formula": "Ba2ZnBi2", "space_group": "Ibam", "lattice_lengths_A": [7.304, 14.387, 7.094], "face": "(010)", "cells_in_the_ending": 1, "outer_planes_before_relaxing": "Ba₂, Bi₂ at 0.3 Å, Zn₂ at 1.9 Å", "on_the_relaxed_bare_face": "each element's outermost atom lies at a depth of 0.0 Å for Ba, 0.3 Å for Bi and 1.9 Å for Zn", "hse06_gap_eV": 0.03, "r2scan_rvv10_gap_without_spin_orbit_coupling_eV": 0.37, "spin_orbit_coupling_included": true, "bare_ionisation_energy_eV": 2.57, "bare_electron_affinity_eV": 2.54}, "film": {"formula": "BP", "space_group": "F-43m", "lattice_lengths_A": [4.527, 4.527, 4.527], "face": "(100)", "cells_in_the_ending": 2, "outer_planes_before_relaxing": "P, B₂ at 1.1 Å, P₂ at 2.3 Å", "on_the_relaxed_bare_face": "each element's outermost atom lies at a depth of 0.0 Å for P and 1.3 Å for B", "note": "The lattice lengths are the unstrained crystal's, and the bare levels the strained film's.", "hse06_gap_eV": 1.95, "r2scan_rvv10_gap_without_spin_orbit_coupling_eV": 1.38, "spin_orbit_coupling_included": false, "bare_ionisation_energy_eV": 6.22, "bare_electron_affinity_eV": 4.27}, "fit": "10 cells of BP(100) on 2 of Ba₂ZnBi₂(010), with [02-1] along [101], in 103.6 Å² and 280 atoms; the film is strained by +2.0% and −0.9% in the plane and −0.2% along its normal", "values": {"valence_offset_eV": -1.06, "conduction_offset_eV": 0.86, "work_of_separation_J_per_m2": 1.06, "shortest_distance_across_A": 2.79, "interface_dipole_eV": 2.59, "alignment": "straddling (type I), with the lower conduction edge in Ba₂ZnBi₂ and the higher valence edge in Ba₂ZnBi₂"}, "standard_errors": {"valence_offset_eV": 0.11, "conduction_offset_eV": 0.11, "interface_dipole_eV": 0.26, "shortest_distance_across_A": 0.23}, "definitions": {"valence_offset_eV": "The film's valence edge less the substrate's.", "conduction_offset_eV": "The film's conduction edge less the substrate's.", "work_of_separation_J_per_m2": "The energy to part the interface into two relaxed slabs, with the film still strained.", "shortest_distance_across_A": "The shortest distance between an atom of the substrate and one of the film.", "interface_dipole_eV": "How far joining raises the film's levels against the substrate's, from where a common vacuum level puts them.", "standard_errors": "Rough allowances for tied endings, a field in a slab, charge in r²SCAN's bands or a semimetal's gap on the k-mesh. They aren't statistical, and leave out the method's own error."}, "search": ["the learned potential PET-MAD, with D3's dispersion, relaxed 32 placings of 2 pairs of endings, and has a work of separation of 0.84 J/m² for this one", "Ba₂ZnBi₂ ends, before relaxing and in one cell of its face, in Ba₂, Bi₂ at 0.3 Å, Zn₂ at 1.9 Å", "BP(100) is made neutral by a partly filled outer plane, and ends, before relaxing and in 2 cells of its face, in P, B₂ at 1.1 Å, P₂ at 2.3 Å"], "other_endings": ["in the same DFT with BP ending in B, P₂ at 1.1 Å, B₂ at 2.3 Å, which ranks 0.45 J/m² behind: valence offset −0.84 eV, conduction offset +1.08 eV, dipole +2.08 eV and work of separation 1.07 J/m², with a bare ionisation energy of 5.49 eV for BP and B–Bi nearest across (its joined cell's furthest atom, of B, moved 1.02 Å; less sure, for next to no gap in the joined cell and states deep in a bare slab's gap)", "another pair of endings ties with the first, in this ranking or in the potential's alone, so its values could have come first"], "bonding": "shortest distance across 2.79 Å (P–Bi, the film's atom first); contacts within 1.17 times their covalent radii and 0.7 Å of both atoms' shortest: P–Bi 2.9 per nm² at 2.79–2.83 Å, P–Ba 7.7 per nm² at 2.97–3.48 Å", "structure": {"cell_A": [[7.094, 7.304, 0.0], [-7.094, 7.304, 0.0], [0.0, 0.0, 64.0]], "symbols": "Ba Ba Bi Bi Zn Zn Bi Bi Ba Ba Ba Ba Bi Bi Zn Zn Bi Bi Ba Ba Ba Ba Bi Bi Zn Zn Bi Bi Ba Ba Ba Ba Bi Bi Zn Zn Bi Bi Ba Ba Ba Ba Bi Bi Zn Zn Bi Bi Ba Ba Ba Ba Bi Bi Zn Zn Bi Bi Ba Ba Ba Ba Bi Bi Zn Zn Bi Bi Ba Ba Ba Ba Bi Bi Zn Zn Bi Bi Ba Ba P B B P P B B P P B B P P B B P P B B P P B B P P B B P P B B P P B B P P B B P P B B P P B B P P B B P P B B P P B B P P B B P P B B P P B B P P B B P P B B P P B B P P B B P P B B P P B B P P B B P P B B P P B B P P B B P P B B P P B B P P B B P P B B P P B B P P B B P P B B P P B B P P B B P P B B P P B B P P B B P P B B P P B B P P B B P P B B P P B B P P B B P P B B P P B B P P B B P P B B P", "substrate_atoms": 80, "positions_from_the_learned_potential_A": [[3.54, 5.75, 6.62], [0.0, 8.87, 6.62], [-0.0, 5.17, 6.87], [-3.54, 9.45, 6.87], [-1.77, 10.96, 8.53], [1.77, 3.66, 8.53], [0.0, 9.43, 10.12], [3.55, 5.18, 10.12], [-3.55, 8.82, 10.48], [0.0, 5.79, 10.48], [-0.0, 9.44, 13.78], [3.55, 5.16, 13.78], [-3.55, 8.83, 14.1], [0.0, 5.78, 14.1], [-5.32, 7.3, 15.72], [-1.77, 7.3, 15.72], [3.55, 5.78, 17.35], [-0.0, 8.83, 17.35], [0.0, 5.16, 17.67], [-3.55, 9.44, 17.67], [3.55, 5.79, 20.97], [-0.0, 8.82, 20.97], [0.0, 5.18, 21.3], [-3.55, 9.43, 21.3], [-1.77, 10.96, 22.92], [1.77, 3.65, 22.92], [-0.0, 9.43, 24.54], [3.55, 5.18, 24.54], [-3.55, 8.82, 24.87], [0.0, 5.79, 24.87], [-0.03, 9.31, 28.16], [3.49, 5.13, 28.08], [-3.51, 8.86, 28.56], [-0.01, 5.71, 28.49], [-5.24, 7.31, 30.13], [-1.69, 7.08, 30.22], [3.61, 5.57, 31.82], [0.01, 8.57, 32.03], [-0.2, 4.99, 32.98], [-3.46, 9.27, 32.21], [-3.55, 5.75, 6.62], [0.0, 1.57, 6.62], [-0.0, 12.48, 6.87], [3.55, 9.45, 6.87], [-1.77, 3.66, 8.53], [1.77, 10.96, 8.53], [0.0, 2.12, 10.12], [-3.55, 5.18, 10.12], [3.55, 8.82, 10.48], [0.0, 13.09, 10.48], [-0.0, 2.14, 13.78], [-3.55, 5.16, 13.78], [3.55, 8.83, 14.1], [0.0, 13.08, 14.1], [1.77, 7.3, 15.72], [5.32, 7.3, 15.72], [-3.55, 5.78, 17.35], [-0.0, 1.53, 17.35], [0.0, 12.47, 17.67], [3.55, 9.44, 17.67], [-3.55, 5.79, 20.97], [-0.0, 1.51, 20.97], [0.0, 12.48, 21.3], [3.55, 9.43, 21.3], [-1.77, 3.65, 22.92], [1.77, 10.96, 22.92], [-0.0, 2.12, 24.54], [-3.55, 5.18, 24.54], [3.55, 8.82, 24.87], [0.0, 13.09, 24.87], [-0.03, 2.13, 28.23], [-3.55, 5.13, 28.14], [3.44, 8.78, 28.68], [-0.05, 13.14, 28.38], [1.66, 6.94, 30.31], [5.25, 7.17, 30.14], [-3.57, 5.68, 31.63], [-0.02, 1.42, 31.86], [0.21, 12.13, 31.63], [3.5, 9.11, 32.27], [-0.12, 5.01, 57.38], [0.89, 5.52, 55.91], [0.3, 8.87, 55.91], [0.6, 7.19, 54.96], [-2.24, 5.73, 54.94], [-2.22, 9.34, 53.79], [-0.84, 6.5, 53.79], [-0.11, 5.0, 52.69], [-1.53, 7.92, 52.65], [1.31, 5.73, 51.53], [-0.11, 8.65, 51.53], [0.6, 7.19, 50.41], [-2.24, 5.73, 50.41], [2.02, 7.92, 49.27], [-0.82, 6.46, 49.27], [-0.11, 5.0, 48.15], [-1.53, 7.92, 48.15], [-2.95, 7.19, 47.01], [-0.11, 8.65, 47.01], [0.6, 7.19, 45.89], [-2.24, 5.73, 45.89], [-2.24, 9.38, 44.76], [-0.82, 6.46, 44.76], [-0.11, 5.0, 43.63], [-1.53, 7.92, 43.63], [1.31, 5.73, 42.5], [-0.11, 8.65, 42.5], [0.6, 7.19, 41.37], [-2.24, 5.73, 41.37], [-2.23, 9.38, 40.24], [-0.83, 6.47, 40.24], [-0.12, 5.0, 39.14], [-1.53, 7.93, 39.09], [-3.01, 7.19, 38.0], [-1.49, 4.3, 37.96], [0.61, 7.2, 36.83], [-2.25, 5.79, 36.85], [-1.94, 8.8, 35.84], [-1.06, 7.01, 35.87], [-1.62, 7.79, 34.25], [-2.95, 10.85, 57.38], [-1.95, 11.36, 55.91], [4.56, 7.41, 55.91], [4.85, 5.73, 54.96], [2.01, 4.27, 54.94], [2.03, 7.88, 53.79], [3.41, 5.04, 53.79], [-2.95, 10.84, 52.69], [2.72, 6.46, 52.65], [-1.53, 11.57, 51.53], [4.14, 7.19, 51.53], [4.85, 5.73, 50.41], [2.02, 4.27, 50.41], [6.27, 6.46, 49.27], [3.44, 5.0, 49.27], [-2.95, 10.84, 48.15], [2.73, 6.46, 48.15], [1.31, 5.73, 47.01], [4.14, 7.19, 47.01], [4.85, 5.73, 45.89], [2.02, 4.27, 45.89], [2.02, 7.92, 44.76], [3.44, 5.0, 44.76], [-2.95, 10.84, 43.63], [2.73, 6.46, 43.63], [-1.53, 11.57, 42.5], [4.14, 7.19, 42.5], [4.85, 5.73, 41.37], [2.02, 4.27, 41.37], [2.02, 7.91, 40.25], [3.43, 5.0, 40.24], [-2.94, 10.84, 39.14], [2.71, 6.46, 39.1], [1.24, 5.7, 37.97], [-4.3, 10.13, 37.97], [4.81, 5.76, 36.86], [2.01, 4.25, 36.83], [2.27, 7.43, 35.83], [3.19, 5.45, 35.86], [2.48, 6.27, 34.34], [5.56, 7.93, 57.38], [-0.53, 1.14, 55.91], [-1.12, 4.48, 55.91], [-0.82, 2.81, 54.96], [3.43, 8.65, 54.94], [-3.64, 4.96, 53.79], [4.83, 9.42, 53.79], [5.56, 7.92, 52.69], [-2.95, 3.54, 52.65], [-0.11, 1.35, 51.53], [-1.53, 4.27, 51.53], [-0.82, 2.81, 50.41], [3.44, 8.65, 50.41], [0.6, 3.54, 49.27], [4.85, 9.38, 49.27], [5.56, 7.92, 48.15], [-2.95, 3.54, 48.15], [2.73, 10.11, 47.01], [-1.53, 4.27, 47.01], [-0.82, 2.81, 45.89], [3.44, 8.65, 45.89], [-3.66, 5.0, 44.76], [4.85, 9.38, 44.76], [5.56, 7.92, 43.63], [-2.95, 3.54, 43.63], [-0.11, 1.35, 42.5], [-1.53, 4.27, 42.5], [-0.82, 2.81, 41.37], [3.44, 8.65, 41.37], [-3.66, 4.99, 40.24], [4.85, 9.39, 40.25], [5.56, 7.92, 39.17], [-2.94, 3.54, 39.08], [2.7, 10.08, 37.97], [4.18, 7.21, 38.02], [-0.8, 2.78, 36.88], [3.46, 8.61, 36.81], [-3.47, 4.69, 35.89], [4.71, 9.74, 35.88], [-2.78, 3.65, 34.51], [-4.37, 6.47, 57.38], [-3.37, 6.98, 55.91], [-3.96, 10.33, 55.91], [-3.66, 8.65, 54.96], [-6.5, 7.19, 54.94], [0.61, 3.5, 53.79], [-5.1, 7.96, 53.79], [-4.37, 6.46, 52.69], [1.31, 2.08, 52.65], [-2.95, 7.19, 51.53], [2.73, 2.81, 51.53], [-3.66, 8.65, 50.41], [-6.5, 7.19, 50.41], [-2.24, 9.38, 49.27], [-5.08, 7.92, 49.27], [-4.37, 6.46, 48.15], [1.31, 2.08, 48.15], [-0.11, 1.35, 47.01], [2.73, 2.81, 47.01], [-3.66, 8.65, 45.89], [-6.5, 7.19, 45.89], [0.6, 3.54, 44.76], [-5.08, 7.92, 44.76], [-4.37, 6.46, 43.63], [1.31, 2.08, 43.63], [-2.95, 7.19, 42.5], [2.73, 2.81, 42.5], [-3.66, 8.65, 41.37], [-6.5, 7.19, 41.37], [0.6, 3.53, 40.24], [-5.08, 7.93, 40.25], [-4.38, 6.46, 39.15], [1.32, 2.08, 39.1], [-0.16, 1.33, 38.04], [1.33, 13.07, 37.97], [-3.65, 8.65, 36.8], [-6.51, 7.25, 36.84], [0.82, 3.03, 35.86], [-5.34, 8.45, 35.84], [1.35, 2.14, 34.3], [1.3, 9.39, 57.38], [2.31, 9.9, 55.91], [-5.37, 5.94, 55.91], [2.01, 11.57, 54.96], [-0.82, 10.11, 54.94], [-0.81, 13.72, 53.79], [0.58, 10.88, 53.79], [1.31, 9.38, 52.69], [-0.11, 12.3, 52.65], [2.73, 10.11, 51.53], [1.31, 13.03, 51.53], [2.02, 11.57, 50.41], [-0.82, 10.11, 50.41], [-3.66, 5.0, 49.27], [0.6, 10.84, 49.27], [1.31, 9.38, 48.15], [-0.11, 12.3, 48.15], [-1.53, 11.57, 47.01], [1.31, 13.03, 47.01], [2.02, 11.57, 45.89], [-0.82, 10.11, 45.89], [6.27, 6.46, 44.76], [0.6, 10.84, 44.76], [1.31, 9.38, 43.63], [-0.11, 12.3, 43.63], [2.73, 10.11, 42.5], [1.31, 13.03, 42.5], [2.02, 11.57, 41.37], [-0.82, 10.11, 41.37], [-0.82, 13.75, 40.24], [0.6, 10.85, 40.23], [1.32, 9.38, 39.15], [-0.12, 12.3, 39.08], [-1.57, 11.54, 37.95], [-0.04, 8.67, 38.0], [2.02, 11.58, 36.85], [-0.8, 10.06, 36.81], [-0.68, 13.45, 35.9], [0.42, 11.2, 35.87], [-0.24, 12.3, 34.52]], "relaxed_positions_A": [[3.54, 5.75, 6.62], [0.0, 8.87, 6.62], [-0.0, 5.17, 6.87], [-3.54, 9.45, 6.87], [-1.77, 10.96, 8.53], [1.77, 3.66, 8.53], [0.0, 9.43, 10.12], [3.55, 5.18, 10.12], [-3.55, 8.82, 10.48], [0.0, 5.79, 10.48], [0.0, 9.44, 13.78], [3.55, 5.16, 13.78], [-3.55, 8.83, 14.1], [0.0, 5.78, 14.1], [-5.32, 7.3, 15.72], [-1.77, 7.3, 15.72], [3.55, 5.78, 17.35], [0.0, 8.83, 17.35], [0.0, 5.16, 17.67], [-3.55, 9.44, 17.67], [3.55, 5.79, 20.97], [0.0, 8.82, 20.97], [0.0, 5.18, 21.3], [-3.55, 9.43, 21.3], [-1.77, 10.96, 22.92], [1.77, 3.65, 22.92], [0.0, 9.43, 24.54], [3.55, 5.18, 24.54], [-3.55, 8.82, 24.87], [0.0, 5.79, 24.87], [-0.03, 9.32, 28.18], [3.49, 5.14, 28.08], [-3.5, 8.87, 28.5], [-0.02, 5.7, 28.46], [-5.2, 7.32, 30.1], [-1.69, 7.11, 30.24], [3.56, 5.58, 31.71], [0.02, 8.69, 31.95], [-0.14, 5.03, 32.95], [-3.44, 9.33, 32.17], [-3.55, 5.75, 6.62], [0.0, 1.57, 6.62], [-0.0, 12.48, 6.87], [3.55, 9.45, 6.87], [-1.77, 3.66, 8.53], [1.77, 10.96, 8.53], [0.0, 2.12, 10.12], [-3.55, 5.18, 10.12], [3.55, 8.82, 10.48], [0.0, 13.09, 10.48], [0.0, 2.14, 13.78], [-3.55, 5.16, 13.78], [3.55, 8.83, 14.1], [0.0, 13.08, 14.1], [1.77, 7.3, 15.72], [5.32, 7.3, 15.72], [-3.55, 5.78, 17.35], [0.0, 1.53, 17.35], [0.0, 12.47, 17.67], [3.55, 9.44, 17.67], [-3.55, 5.79, 20.97], [0.0, 1.51, 20.97], [0.0, 12.48, 21.3], [3.55, 9.43, 21.3], [-1.77, 3.65, 22.92], [1.77, 10.96, 22.92], [0.0, 2.12, 24.54], [-3.55, 5.18, 24.54], [3.55, 8.82, 24.87], [0.0, 13.09, 24.87], [-0.0, 2.13, 28.21], [-3.54, 5.13, 28.18], [3.44, 8.8, 28.72], [-0.06, 13.11, 28.45], [1.63, 6.98, 30.26], [5.24, 7.2, 30.15], [-3.57, 5.71, 31.69], [0.01, 1.54, 31.74], [0.2, 12.39, 31.83], [3.49, 9.06, 32.38], [-0.1, 5.01, 57.36], [0.9, 5.52, 55.89], [0.31, 8.87, 55.89], [0.61, 7.2, 54.93], [-2.23, 5.73, 54.92], [-2.21, 9.34, 53.77], [-0.83, 6.5, 53.77], [-0.1, 5.0, 52.66], [-1.52, 7.92, 52.63], [1.32, 5.73, 51.51], [-0.1, 8.65, 51.51], [0.61, 7.19, 50.39], [-2.23, 5.73, 50.39], [2.03, 7.92, 49.25], [-0.81, 6.46, 49.25], [-0.1, 5.0, 48.13], [-1.52, 7.92, 48.13], [-2.94, 7.19, 46.99], [-0.1, 8.65, 46.99], [0.61, 7.19, 45.87], [-2.23, 5.73, 45.87], [-2.23, 9.38, 44.73], [-0.81, 6.46, 44.73], [-0.1, 5.0, 43.61], [-1.52, 7.92, 43.61], [1.32, 5.73, 42.48], [-0.1, 8.65, 42.48], [0.61, 7.19, 41.35], [-2.23, 5.73, 41.35], [-2.22, 9.38, 40.21], [-0.82, 6.46, 40.21], [-0.12, 5.0, 39.09], [-1.52, 7.92, 39.06], [-3.0, 7.2, 37.95], [-1.5, 4.28, 37.89], [0.62, 7.22, 36.78], [-2.24, 5.83, 36.77], [-1.89, 8.74, 35.81], [-1.07, 7.1, 35.81], [-1.58, 7.84, 34.12], [-2.94, 10.85, 57.36], [-1.93, 11.36, 55.89], [4.57, 7.41, 55.89], [4.86, 5.73, 54.93], [2.03, 4.27, 54.92], [2.04, 7.88, 53.77], [3.43, 5.04, 53.77], [-2.94, 10.85, 52.66], [2.74, 6.46, 52.63], [-1.52, 11.57, 51.51], [4.16, 7.19, 51.51], [4.87, 5.73, 50.39], [2.03, 4.27, 50.39], [6.29, 6.46, 49.25], [3.45, 5.0, 49.25], [-2.94, 10.84, 48.13], [2.74, 6.46, 48.13], [1.32, 5.73, 46.99], [4.16, 7.19, 46.99], [4.87, 5.73, 45.87], [2.03, 4.27, 45.87], [2.03, 7.92, 44.73], [3.45, 5.0, 44.73], [-2.94, 10.84, 43.61], [2.74, 6.46, 43.61], [-1.52, 11.57, 42.48], [4.16, 7.19, 42.48], [4.87, 5.73, 41.35], [2.03, 4.27, 41.35], [2.03, 7.91, 40.23], [3.45, 5.01, 40.21], [-2.93, 10.85, 39.09], [2.71, 6.45, 39.07], [1.25, 5.7, 37.91], [-4.29, 10.14, 37.91], [4.8, 5.81, 36.84], [2.02, 4.26, 36.76], [2.33, 7.33, 35.82], [3.17, 5.55, 35.84], [2.53, 6.23, 34.22], [5.57, 7.93, 57.36], [-0.52, 1.14, 55.89], [-1.11, 4.49, 55.89], [-0.81, 2.81, 54.93], [3.44, 8.65, 54.92], [-3.63, 4.96, 53.77], [4.85, 9.42, 53.77], [5.57, 7.92, 52.66], [-2.94, 3.54, 52.63], [-0.1, 1.35, 51.51], [-1.52, 4.27, 51.51], [-0.81, 2.81, 50.39], [3.45, 8.65, 50.39], [0.61, 3.54, 49.25], [4.87, 9.38, 49.25], [5.58, 7.92, 48.13], [-2.94, 3.54, 48.13], [2.74, 10.11, 46.99], [-1.52, 4.27, 46.99], [-0.81, 2.81, 45.87], [3.45, 8.65, 45.87], [-3.65, 5.0, 44.73], [4.87, 9.38, 44.73], [5.58, 7.92, 43.61], [-2.94, 3.54, 43.61], [-0.1, 1.35, 42.48], [-1.52, 4.27, 42.48], [-0.81, 2.81, 41.35], [3.45, 8.65, 41.35], [-3.64, 4.99, 40.21], [4.86, 9.4, 40.23], [5.57, 7.92, 39.18], [-2.93, 3.54, 39.05], [2.7, 10.08, 37.95], [4.19, 7.23, 38.03], [-0.76, 2.72, 36.85], [3.46, 8.59, 36.81], [-3.47, 4.68, 35.86], [4.72, 9.71, 35.89], [-2.61, 3.7, 34.52], [-4.36, 6.47, 57.36], [-3.35, 6.98, 55.89], [-3.94, 10.33, 55.89], [-3.65, 8.66, 54.93], [-6.49, 7.19, 54.92], [0.63, 3.5, 53.77], [-5.09, 7.96, 53.77], [-4.36, 6.46, 52.66], [1.32, 2.08, 52.63], [-2.94, 7.19, 51.51], [2.74, 2.81, 51.51], [-3.65, 8.65, 50.39], [-6.48, 7.19, 50.39], [-2.23, 9.38, 49.25], [-5.07, 7.92, 49.25], [-4.36, 6.46, 48.13], [1.32, 2.08, 48.13], [-0.1, 1.35, 46.99], [2.74, 2.81, 46.99], [-3.65, 8.65, 45.87], [-6.48, 7.19, 45.87], [0.61, 3.54, 44.73], [-5.07, 7.92, 44.73], [-4.36, 6.46, 43.61], [1.32, 2.08, 43.61], [-2.94, 7.19, 42.48], [2.74, 2.81, 42.48], [-3.65, 8.65, 41.35], [-6.48, 7.19, 41.35], [0.61, 3.53, 40.2], [-5.07, 7.93, 40.22], [-4.35, 6.47, 39.12], [1.34, 2.08, 39.06], [-0.15, 1.3, 38.03], [1.35, 13.08, 37.95], [-3.64, 8.66, 36.73], [-6.5, 7.25, 36.8], [0.88, 2.92, 35.84], [-5.4, 8.55, 35.82], [1.34, 2.12, 34.15], [1.32, 9.39, 57.36], [2.32, 9.9, 55.89], [-5.36, 5.95, 55.89], [2.03, 11.58, 54.93], [-0.81, 10.11, 54.92], [-0.79, 13.73, 53.77], [0.59, 10.88, 53.77], [1.32, 9.39, 52.66], [-0.1, 12.31, 52.63], [2.74, 10.11, 51.51], [1.32, 13.04, 51.51], [2.03, 11.57, 50.39], [-0.81, 10.11, 50.39], [-3.65, 5.0, 49.25], [0.61, 10.84, 49.25], [1.32, 9.38, 48.13], [-0.1, 12.3, 48.13], [-1.52, 11.57, 46.99], [1.32, 13.04, 46.99], [2.03, 11.57, 45.87], [-0.81, 10.11, 45.87], [6.29, 6.46, 44.73], [0.61, 10.84, 44.73], [1.32, 9.38, 43.61], [-0.1, 12.3, 43.61], [2.74, 10.11, 42.48], [1.32, 13.04, 42.48], [2.03, 11.57, 41.35], [-0.81, 10.11, 41.35], [-0.81, 13.75, 40.23], [0.61, 10.86, 40.21], [1.33, 9.38, 39.14], [-0.1, 12.31, 39.05], [-1.54, 11.55, 37.9], [-0.01, 8.65, 37.99], [2.02, 11.59, 36.83], [-0.77, 9.99, 36.8], [-0.68, 13.46, 35.87], [0.43, 11.14, 35.84], [-0.68, 12.05, 34.65]], "largest_force_eV_per_A": 0.053}, "notes_on_the_results": {"warnings": ["The slab of BP carries a field, by which its levels are put 0.13 eV higher at the interface than in its middle. The values are less sure for that.", "Alone, the slab of BP has states deep in its gap, as a face that isn't fully reconstructed does. Its bare levels, the dipole and the work may therefore be far from a real surface's, and so may the line-up where the crystals hardly bond.", "The joined cell has next to no gap in r²SCAN, so the offsets depend on how the states there are filled."]}, "run_times": ["structure search with the learned potential PET-MAD and D3 (280 atoms): 933 s on 16 vCPUs (AMD EPYC).", "r²SCAN+rVV10 potentials and edges of a bulk crystal in our DFT code, 2 runs (2 to 10 atoms): 6 to 13 s each on 16 vCPUs (AMD EPYC, Intel Xeon).", "HSE06 band edges of a bulk crystal in our DFT code, 2 runs (2 to 10 atoms): 7 to 21 s each on 16 vCPUs (AMD EPYC, Intel Xeon).", "r²SCAN+rVV10 relaxation of a slab in our DFT code, 5 runs (80 to 280 atoms): 141 to 1,434 s each on 16 vCPUs (AMD EPYC).", "r²SCAN+rVV10 single point of a slab in our DFT code, 5 runs (80 to 280 atoms): 44 to 372 s each on 16 vCPUs (AMD EPYC)."]}